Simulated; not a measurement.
{"material": "P-3m1 ZrSe₂(0001) on I-42d AgGaS₂(110)", "family": "junctions of semiconductors and insulators", "design": {"substrate": "AgGaS2", "film": "ZrSe2", "fit": 1}, "method": "One abrupt interface between two stoichiometric slabs in vacuum, at 0 K, with the film strained to the substrate. Indices are on the axes of each space group's standard setting. Each crystal was relaxed beforehand in r²SCAN+rVV10 in VASP. The learned potential PET-MAD ranked its faces and endings, and with D3 chose the arrangement, and but for magnetic metals and some other magnets set the film's thinning and inner displacements and each slab's far face, which DFT holds as they are. r²SCAN+rVV10 in our DFT code (PAW, 480 eV, dipole correction) relaxed up to 6 Å on each side of the interface, and the same atoms of each slab alone, for up to three pairs of endings. The values are those of the pair with the highest work of separation less the cost of its two cuts, which is the potential's less what the bare slabs gain in DFT. Band edges are those of the unstrained bulk crystals in HSE06, plus any spin–orbit shift from r²SCAN in VASP, lined up by the atoms' potentials in each slab's middle, and followed to the interface along any field there.", "check_against_measurements": {"summary": "The valence offsets were compared with published measurements on 103 pairs, whatever face was measured, and the conduction offsets on 40, many of them derived from measured gaps. They were 0.91 and 0.93 eV off (root mean square). Half of the valence offsets were within 0.38 eV, but 19 missed by over 1 eV, and the worst by 3.9 eV. Sorted afterwards, those with a face that is said to be made neutral by a partly filled plane, or with a warning of a field, did no better than predicting no change, and those with a gap of over 6 eV were about 1.2 eV off. The work and the dipole are unchecked. About a fifth of the library was added after this comparison: most of its magnets, ordered alloys and semimetals, every crystal of over 24 atoms, and those with Pr, Nd or a noble gas.", "properties": {"valence offset": {"bar": "missed, with a mean error in a change of 0.92 eV, against a bar of 0.35 and 1.76 for predicting no change", "least_change_taken_as_resolved": "0.95 eV"}, "conduction offset": {"bar": "missed, with a mean error in a change of 0.70 eV, against a bar of 0.35 and 1.42 for predicting no change", "least_change_taken_as_resolved": "0.95 eV"}}}, "known_limit": "Our DFT code often warns that a k-mesh, which is shifted off Γ, lacks the crystal's symmetry. For 107 bulk crystals with that warning, the HSE06 gaps were within 0.1 eV of VASP's. Its effect on the slabs is untested.", "warnings": ["Nothing tests how far the two crystals would react in time, or whether this interface could be grown. Other faces, endings or oxygen contents can give very different values."], "substrate": {"formula": "AgGaS2", "space_group": "I-42d", "lattice_lengths_A": [5.735, 5.735, 10.313], "face": "(110)", "cells_in_the_ending": 1, "outer_planes_before_relaxing": "AgGaS, S at 0.3 Å, AgGaS at 2.1 Å, S at 2.3 Å", "on_the_relaxed_bare_face": "each element's outermost atom lies at a depth of 0.0 Å for S, 1.0 Å for Ag and 1.0 Å for Ga", "hse06_gap_eV": 2.27, "r2scan_rvv10_gap_without_spin_orbit_coupling_eV": 1.56, "spin_orbit_coupling_included": true, "bare_ionisation_energy_eV": 6.52, "bare_electron_affinity_eV": 4.25}, "film": {"formula": "ZrSe2", "space_group": "P-3m1", "lattice_lengths_A": [3.796, 3.796, 6.192], "face": "(0001)", "cells_in_the_ending": 1, "outer_planes_before_relaxing": "Se, Zr at 1.6 Å", "on_the_relaxed_bare_face": "each element's outermost atom lies at a depth of 0.0 Å for Se and 1.6 Å for Zr", "note": "The lattice lengths are the unstrained crystal's, and the bare levels the strained film's.", "hse06_gap_eV": 0.85, "r2scan_rvv10_gap_without_spin_orbit_coupling_eV": 0.6, "spin_orbit_coupling_included": true, "bare_ionisation_energy_eV": 5.86, "bare_electron_affinity_eV": 5.01}, "fit": "7 cells of ZrSe₂(0001) on 2 of AgGaS₂(110), with [1-100] along [1-11], in 83.6 Å² and 172 atoms; the film is strained by −0.1% and −4.2% in the plane and +2.7% along its normal", "values": {"valence_offset_eV": 0.7, "conduction_offset_eV": -0.72, "work_of_separation_J_per_m2": 0.23, "shortest_distance_across_A": 3.29, "interface_dipole_eV": 0.04, "alignment": "straddling (type I), with the lower conduction edge in ZrSe₂ and the higher valence edge in ZrSe₂"}, "standard_errors": {}, "definitions": {"valence_offset_eV": "The film's valence edge less the substrate's.", "conduction_offset_eV": "The film's conduction edge less the substrate's.", "work_of_separation_J_per_m2": "The energy to part the interface into two relaxed slabs, with the film still strained.", "shortest_distance_across_A": "The shortest distance between an atom of the substrate and one of the film.", "interface_dipole_eV": "How far joining raises the film's levels against the substrate's, from where a common vacuum level puts them."}, "search": ["the learned potential PET-MAD, with D3's dispersion, relaxed 32 placings, and has a work of separation of 0.23 J/m² for this one", "AgGaS₂ ends, before relaxing and in one cell of its face, in AgGaS, S at 0.3 Å, AgGaS at 2.1 Å, S at 2.3 Å", "ZrSe₂ ends, before relaxing and in one cell of its face, in Se, Zr at 1.6 Å"], "other_endings": [], "bonding": "shortest distance across 3.29 Å (Se–S, the film's atom first); contacts within 1.17 times their covalent radii and 0.7 Å of both atoms' shortest: none", "structure": {"cell_A": [[6.56, 0.0, 0.0], [-3.094, 12.75, 0.0], [0.0, 0.0, 60.48]], "symbols": "S Ag Ga S S Ag Ga S S Ag Ga S S Ag Ga S S Ag Ga S S Ag Ga S S Ag Ga S S Ag Ga S S Ag Ga S S Ag Ga S S Ag Ga S S Ag Ga S S Ag Ga S S Ag Ga S S Ag Ga S S Ag Ga S S Ag Ga S S Ag Ga S S Ag Ga S S Ag Ga S S Ag Ga S S Ag Ga S Se Zr Se Se Zr Se Se Zr Se Se Zr Se Se Zr Se Se Zr Se Se Zr Se Se Zr Se Se Zr Se Se Zr Se Se Zr Se Se Zr Se Se Zr Se Se Zr Se Se Zr Se Se Zr Se Se Zr Se Se Zr Se Se Zr Se Se Zr Se Se Zr Se Se Zr Se Se Zr Se Se Zr Se Se Zr Se Se Zr Se Se Zr Se Se Zr Se", "substrate_atoms": 88, "positions_from_the_learned_potential_A": [[2.85, 5.71, 7.18], [2.27, 3.53, 8.15], [6.1, 0.16, 8.21], [0.04, 2.32, 7.84], [-0.56, 5.52, 9.6], [0.41, 12.63, 9.49], [5.77, 3.25, 9.73], [3.64, 2.44, 9.95], [0.32, 2.53, 11.61], [6.54, 0.02, 11.79], [2.5, 3.18, 11.77], [2.63, 5.46, 11.88], [3.42, 2.27, 13.64], [-0.77, 3.19, 13.79], [3.28, -0.0, 13.79], [-0.44, 5.7, 13.95], [2.84, 5.7, 15.67], [2.51, 3.19, 15.82], [0.0, 0.0, 15.82], [0.14, 2.27, 15.97], [-0.63, 5.46, 17.69], [3.28, 0.0, 17.85], [-0.77, 3.19, 17.85], [3.61, 2.51, 18.0], [0.33, 2.51, 19.72], [0.0, 0.0, 19.87], [2.51, 3.19, 19.87], [2.65, 5.46, 20.03], [3.42, 2.27, 21.75], [-0.77, 3.19, 21.9], [3.28, -0.0, 21.9], [-0.44, 5.7, 22.06], [2.84, 5.7, 23.78], [2.49, 3.18, 23.92], [0.01, 0.01, 23.93], [0.12, 2.28, 24.08], [-0.59, 5.46, 25.77], [0.34, 12.53, 26.17], [5.73, 3.19, 25.96], [3.58, 2.41, 26.11], [0.26, 2.63, 27.86], [6.23, 0.17, 27.65], [2.25, 3.59, 27.48], [2.61, 5.49, 28.41], [1.3, 12.08, 7.18], [0.72, 9.91, 8.15], [4.55, 6.54, 8.21], [-1.5, 8.69, 7.84], [-2.11, 11.9, 9.6], [1.96, 6.26, 9.49], [4.22, 9.62, 9.73], [2.09, 8.81, 9.95], [-1.23, 8.91, 11.61], [4.99, 6.39, 11.79], [0.95, 9.56, 11.77], [1.08, 11.84, 11.88], [1.88, 8.64, 13.64], [-2.32, 9.56, 13.79], [1.73, 6.38, 13.79], [-1.99, 12.07, 13.95], [1.29, 12.07, 15.67], [0.96, 9.56, 15.82], [-1.55, 6.38, 15.82], [-1.4, 8.64, 15.97], [-2.18, 11.83, 17.69], [1.73, 6.38, 17.85], [4.24, 9.56, 17.85], [2.07, 8.89, 18.0], [-1.21, 8.89, 19.72], [-1.55, 6.38, 19.87], [0.96, 9.56, 19.87], [1.1, 11.83, 20.03], [1.88, 8.64, 21.75], [-2.32, 9.56, 21.9], [1.73, 6.38, 21.9], [-1.99, 12.07, 22.06], [1.29, 12.09, 23.8], [0.93, 9.57, 23.91], [-1.54, 6.39, 23.93], [-1.43, 8.65, 24.1], [-2.12, 11.83, 25.77], [1.88, 6.16, 26.12], [4.18, 9.56, 25.99], [2.03, 8.78, 26.09], [-1.3, 9.0, 27.9], [4.67, 6.56, 27.63], [0.71, 9.93, 27.49], [1.11, 11.82, 28.44], [-1.92, 9.61, 53.3], [-0.78, 11.43, 51.7], [3.62, 11.41, 50.1], [-1.85, 9.58, 47.09], [-0.72, 11.4, 45.48], [3.67, 11.39, 43.88], [-1.85, 9.58, 40.73], [-0.72, 11.4, 39.13], [3.67, 11.39, 37.52], [-1.8, 9.56, 34.46], [-0.64, 11.37, 32.88], [3.74, 11.4, 31.27], [4.59, 5.97, 53.3], [-0.83, 7.79, 51.7], [3.56, 7.77, 50.1], [4.65, 5.94, 47.09], [-0.77, 7.75, 45.48], [3.62, 7.75, 43.88], [4.65, 5.94, 40.73], [-0.77, 7.75, 39.13], [3.62, 7.75, 37.52], [4.72, 5.95, 34.51], [-0.7, 7.72, 32.88], [3.68, 7.7, 31.27], [1.34, 7.79, 53.3], [2.48, 9.61, 51.7], [0.31, 9.59, 50.1], [1.4, 7.76, 47.09], [2.53, 9.58, 45.48], [0.36, 9.57, 43.88], [1.4, 7.76, 40.73], [2.53, 9.58, 39.13], [0.36, 9.57, 37.52], [1.46, 7.76, 34.47], [2.62, 9.55, 32.85], [0.43, 9.55, 31.26], [4.54, 2.32, 53.3], [-0.88, 4.14, 51.7], [3.51, 4.13, 50.1], [4.6, 2.3, 47.09], [-0.83, 4.11, 45.48], [3.57, 4.11, 43.88], [4.6, 2.3, 40.73], [-0.83, 4.11, 39.13], [3.57, 4.11, 37.52], [4.68, 2.27, 34.55], [-0.75, 4.08, 32.94], [3.64, 4.06, 31.36], [1.28, 4.15, 53.3], [2.42, 5.97, 51.7], [0.26, 5.95, 50.1], [1.35, 4.12, 47.09], [2.48, 5.93, 45.48], [0.31, 5.93, 43.88], [1.35, 4.12, 40.73], [2.48, 5.93, 39.13], [0.31, 5.93, 37.52], [1.41, 4.12, 34.54], [2.55, 5.9, 32.91], [0.38, 5.88, 31.3], [1.39, 11.43, 53.3], [5.62, 0.5, 51.7], [3.46, 0.48, 50.1], [1.45, 11.4, 47.09], [5.68, 0.47, 45.48], [3.51, 0.46, 43.88], [1.45, 11.4, 40.73], [5.68, 0.47, 39.13], [3.51, 0.46, 37.52], [1.51, 11.36, 34.48], [5.75, 0.44, 32.93], [3.58, 0.48, 31.35], [1.23, 0.5, 53.3], [2.37, 2.32, 51.7], [0.2, 2.31, 50.1], [1.29, 0.47, 47.09], [2.43, 2.29, 45.48], [0.26, 2.28, 43.88], [1.29, 0.47, 40.73], [2.43, 2.29, 39.13], [0.26, 2.28, 37.52], [1.36, 0.42, 34.53], [2.5, 2.26, 32.99], [0.34, 2.26, 31.36]], "relaxed_positions_A": [[2.85, 5.71, 7.18], [2.27, 3.53, 8.15], [6.1, 0.16, 8.21], [0.04, 2.32, 7.84], [-0.56, 5.52, 9.6], [0.41, 12.63, 9.49], [5.77, 3.25, 9.73], [3.64, 2.44, 9.95], [0.32, 2.53, 11.61], [6.54, 0.02, 11.79], [2.5, 3.18, 11.77], [2.63, 5.46, 11.88], [3.42, 2.27, 13.64], [-0.77, 3.19, 13.79], [3.28, 0.0, 13.79], [-0.44, 5.7, 13.95], [2.84, 5.7, 15.67], [2.51, 3.19, 15.82], [0.0, 0.0, 15.82], [0.14, 2.27, 15.97], [-0.63, 5.46, 17.69], [3.28, 0.0, 17.85], [-0.77, 3.19, 17.85], [3.61, 2.51, 18.0], [0.33, 2.51, 19.72], [0.0, 0.0, 19.87], [2.51, 3.19, 19.87], [2.65, 5.46, 20.03], [3.42, 2.27, 21.75], [-0.77, 3.19, 21.9], [3.28, 0.0, 21.9], [-0.44, 5.7, 22.06], [2.84, 5.71, 23.79], [2.49, 3.19, 23.92], [0.0, 0.0, 23.92], [0.12, 2.27, 24.09], [-0.6, 5.45, 25.77], [0.33, 12.54, 26.19], [5.73, 3.19, 25.95], [3.58, 2.4, 26.1], [0.25, 2.63, 27.86], [6.23, 0.18, 27.63], [2.25, 3.59, 27.46], [2.62, 5.48, 28.43], [1.3, 12.08, 7.18], [0.72, 9.91, 8.15], [4.55, 6.54, 8.21], [-1.5, 8.69, 7.84], [-2.11, 11.9, 9.6], [1.96, 6.26, 9.49], [4.22, 9.62, 9.73], [2.09, 8.81, 9.95], [-1.23, 8.91, 11.61], [4.99, 6.39, 11.79], [0.95, 9.56, 11.77], [1.08, 11.84, 11.88], [1.88, 8.64, 13.64], [-2.32, 9.56, 13.79], [1.73, 6.38, 13.79], [-1.99, 12.07, 13.95], [1.29, 12.07, 15.67], [0.96, 9.56, 15.82], [-1.55, 6.38, 15.82], [-1.4, 8.64, 15.97], [-2.18, 11.83, 17.69], [1.73, 6.38, 17.85], [4.24, 9.56, 17.85], [2.07, 8.89, 18.0], [-1.21, 8.89, 19.72], [-1.55, 6.38, 19.87], [0.96, 9.56, 19.87], [1.1, 11.83, 20.03], [1.88, 8.64, 21.75], [-2.32, 9.56, 21.9], [1.73, 6.38, 21.9], [-1.99, 12.07, 22.06], [1.28, 12.1, 23.81], [0.94, 9.58, 23.91], [-1.54, 6.39, 23.92], [-1.42, 8.65, 24.09], [-2.13, 11.82, 25.77], [1.88, 6.16, 26.15], [4.19, 9.56, 25.98], [2.04, 8.77, 26.08], [-1.29, 8.99, 27.9], [4.66, 6.56, 27.63], [0.72, 9.92, 27.48], [1.12, 11.8, 28.44], [-1.92, 9.62, 53.34], [-0.78, 11.44, 51.74], [3.61, 11.42, 50.14], [-1.86, 9.59, 47.13], [-0.72, 11.4, 45.53], [3.67, 11.4, 43.92], [-1.86, 9.59, 40.78], [-0.72, 11.4, 39.17], [3.67, 11.4, 37.56], [-1.8, 9.55, 34.47], [-0.65, 11.37, 32.89], [3.74, 11.39, 31.28], [4.59, 5.97, 53.34], [-0.83, 7.79, 51.74], [3.56, 7.78, 50.14], [4.65, 5.94, 47.13], [-0.78, 7.76, 45.53], [3.61, 7.75, 43.92], [4.65, 5.94, 40.78], [-0.78, 7.76, 39.17], [3.61, 7.75, 37.56], [4.71, 5.94, 34.51], [-0.7, 7.72, 32.87], [3.68, 7.7, 31.26], [1.33, 7.79, 53.34], [2.47, 9.61, 51.74], [0.31, 9.6, 50.14], [1.4, 7.77, 47.13], [2.53, 9.58, 45.53], [0.36, 9.58, 43.92], [1.4, 7.77, 40.78], [2.53, 9.58, 39.17], [0.36, 9.58, 37.56], [1.46, 7.75, 34.47], [2.61, 9.55, 32.85], [0.43, 9.55, 31.27], [4.53, 2.33, 53.34], [-0.89, 4.15, 51.74], [3.51, 4.13, 50.14], [4.6, 2.3, 47.13], [-0.83, 4.12, 45.53], [3.56, 4.11, 43.92], [4.6, 2.3, 40.78], [-0.83, 4.12, 39.17], [3.56, 4.11, 37.56], [4.68, 2.27, 34.56], [-0.76, 4.09, 32.94], [3.65, 4.05, 31.35], [1.28, 4.15, 53.34], [2.42, 5.97, 51.74], [0.25, 5.96, 50.14], [1.34, 4.12, 47.13], [2.48, 5.94, 45.53], [0.31, 5.93, 43.92], [1.34, 4.12, 40.78], [2.48, 5.94, 39.17], [0.31, 5.93, 37.56], [1.41, 4.12, 34.54], [2.55, 5.91, 32.9], [0.38, 5.87, 31.3], [1.39, 11.44, 53.34], [5.62, 0.51, 51.74], [3.45, 0.49, 50.14], [1.45, 11.41, 47.13], [5.68, 0.47, 45.53], [3.51, 0.47, 43.92], [1.45, 11.41, 40.78], [5.68, 0.47, 39.17], [3.51, 0.47, 37.56], [1.51, 11.35, 34.49], [5.75, 0.44, 32.93], [3.58, 0.47, 31.35], [1.23, 0.51, 53.34], [2.37, 2.33, 51.74], [0.2, 2.31, 50.14], [1.29, 0.48, 47.13], [2.42, 2.3, 45.53], [0.26, 2.29, 43.92], [1.29, 0.48, 40.78], [2.42, 2.3, 39.17], [0.26, 2.29, 37.56], [1.36, 0.42, 34.54], [2.5, 2.27, 32.99], [0.35, 2.26, 31.36]], "largest_force_eV_per_A": 0.021}, "run_times": ["structure search with the learned potential PET-MAD and D3 (172 atoms): 530 s on 16 vCPUs (AMD EPYC).", "r²SCAN+rVV10 potentials and edges of a bulk crystal in our DFT code, 2 runs (3 to 8 atoms): 6 s each on 16 vCPUs (AMD EPYC).", "HSE06 band edges of a bulk crystal in our DFT code, 2 runs (3 to 8 atoms): 7 to 11 s each on 16 vCPUs (AMD EPYC).", "r²SCAN+rVV10 relaxation of a slab in our DFT code, 3 runs (84 to 172 atoms): 92 to 743 s each on 16 vCPUs (AMD EPYC, Intel Xeon).", "r²SCAN+rVV10 single point of a slab in our DFT code, 3 runs (84 to 172 atoms): 57 to 365 s each on 16 vCPUs (AMD EPYC)."]}